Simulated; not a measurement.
{"series": "Thermal ALD on Al₃Sc(111) with Al(CH3CH(CH2)CH3)3", "what_changes": "the metal's precursor", "about": "These values are gathered from the members' own records, and the series may have further members that aren't given here. A pair of members is compared in the methods that have both. The methods disagree on it if two put it in opposite orders, each by more than any stated margin, and it's otherwise too close to tell if one is within that margin. Signs are counted likewise. A percentage is null where the mean size is within the margin. Agreement between methods doesn't show that they're right.", "quantities": [{"quantity": "the lowest temperature at which the precursor by itself goes on depositing its metal, or a carbide, nitride, oxide or phosphide of it, in K", "methods_and_checks": ["Our own mean-field simulations of thermal ALD on one face of the film, every 25 °C from 50 to 650 °C, with rate constants from plane-wave DFT: rev-vdW-DF2's structures and vibrations, and each functional's single points. Doses are 10 Pa of the precursor for 2 s and 100 Pa of each co-reactant for 10 s. optB88-vdW is close kin to rev-vdW-DF2, and RPBE has no dispersion, which can give a molecule a false barrier to landing. The model has only the film's own surface and buries free carbon only where a quantity says so, so it can miss the decomposition that ends a real window. It assumes that by-products never return, so that an uphill cycle can run, that a dose of Si or B limits itself, and that just one layer of a compound film can react in a cycle, and mixes freely. It also assumes that H and a co-reactant's own species don't crowd the precursor's, though in DFT's layers they do. Many windows rest on that, so a note gives rev-vdW-DF2's value with shared crowding where it differs. Each cycle has its own list of steps, whose choice can change a carbon-bearing precursor's growth hundreds of times, and decide whether there is any. A full layer can jam, since a step's products need their whole size in it, which can give a false lack of growth. Growth can be very sensitive to those sizes: making one residue 7% smaller cut one cycle's a hundredfold, and giving fragments that differ only in H their own sizes, in place of one, moved some onsets by over 200 K, in several functionals alike. Growth counts as the film's where it's near its composition, the precursor doesn't go on depositing with its residues, and no one foreign solid stays favoured, with over one atom a nm² of its foreign elements on the face, through all the doses (in unlimited growth, the precursor's) of the last cycle, or of most of the last ones where they swing. One usually is after some dose, so a real film may be impure. Growth doesn't count as self-limited where a longer dose of the precursor, or of a co-reactant with Al or Zn, was found to raise the deposit steeply, to several layers. All four functionals put every checked deposition from a halide, a carbonyl or RuO4 too far uphill, by about half of its enthalpy's mean size, so a lack of growth, or etching, may be false even where they agree. This model missed our pass mark against published processes (70% of each outcome right, and temperatures within 50 K, better than guessing their median and 75% in order). So did an earlier version, whose cases guided its changes. It ran at its own doses, on flat faces, and is fitted to no case, but wasn't built blind to any. Growth counted, self-limited or not, at any temperature that the paper tried, unless one foreign solid stayed favoured. The figures are rev-vdW-DF2's. Its new cases are too few for a pass. Of 6 processes that grew the metal, it grew it in 3, but all of those are just old cases with one more dose. In 6 that grew an oxide or a nitride, it grew no metal, but nothing else either. For 7 precursors, its temperatures of decomposition were a mean 219 K from the published ones (42% of the absolute temperature; +162 K with its sign), or 120 K (23%; +40 K) if their carbon can become graphite, against 85 K for guessing their median. Many of the published ones are only upper bounds, and one is disputed. On the old cases, which are no test of the changes, it grew the metal in 19 of the 24 that did (RPBE in 4, and rev-vdW-DF2 in 2 if every adsorbate crowds every other), and wrongly in 3 of the 11 that didn't. It was off by 78 K (16%; +58 K) in 18 lowest reported temperatures of growth, against 47 K for guessing, and by 267 K (50%; +255 K) in 8 of decomposition, or 126 K (24%; +37 K) with graphite, against 86 K. Temperatures outside 50 to 650 °C count as those ends, and without graphite 9 of the 15 precursors didn't decompose below 650 °C. Most of the processes that grew the metal burn the ligands of Ru, Rh or Ir, and none confirms the model's growth from a chloride, or of a silicide or an aluminide. The model also missed our pass mark on published processes for Co, Cu, Ni, Pt, W and four nitrides, with no silicide or aluminide among them. They were listed beforehand, but the model was then changed after runs on closely related cycles, and a few weren't calculated. In rev-vdW-DF2 it grew the metal in 13 of 15 that did (7 if every adsorbate crowds every other, and 4 in RPBE), though two of those were only a Cu precursor's own decomposition. The count stayed at 13 until more of nitrogen's steps were added, which made it 14, but that came after these results had been seen, so the gain is no test. It grew the metal in just 2 of 12 more that had been set aside as poorer tests. It grew a conducting nitride in 2 of 10 that did, and only from 450 °C. Of 28 that gave an oxide, another nitride or nothing, it wrongly grew the conductor in 11 (4 with that crowding), and nothing in 14. With O₂ or O₃ as the only co-reactant, all 12 processes of Co, Cu, Ni and W really gave oxides, but it gave the metal in 7. It was off by a mean 122 K (23% of the absolute temperature; +89 K with its sign) in 11 lowest reported temperatures of growth, most of all on the nitrides, against 79 K for guessing their median. In 11 temperatures of decomposition, many only bounds and none on Cu or Ni, it was off by 264 K (51%; +264 K), or 135 K (26%; +84 K) with graphite, against 66 K. Those figures count as 650 °C the 2 that didn't grow below that, and the 7 that didn't decompose (1 with graphite)."], "members": [{"member": "Sc(Me-amd)3", "note": "No temperature can be given in rev-vdW-DF2, r²SCAN+rVV10, optB88-vdW and RPBE. As the precursor lands, a ligand already lets go of much of its hold on the metal, so its binding includes that, and its first barriers aren't those of the whole molecule. Whether a search finds such a form is partly chance, and can make similar precursors' binding differ by over 2 eV. The precursor's carbon has no sink in the model's main runs, so any that stays shuts the face, and limits the growth by assumption. A lack of deposition by the precursor alone, or a window's upper end, is therefore no sign that it's stable. In the other limit, if its carbon can also become graphite with no barrier, which may be too easy, the precursor alone first goes on depositing at 625 °C in rev-vdW-DF2. Only bare C atoms and chains become graphite, so any other fragments can jam the face, and delay that by over 100 K. Near or below the simulated amounts of N*, DFT's layers rebuild the face or react, so their saturation is unsure, and a real face may go on reacting."}, {"member": "Sc(Me-amd)Cp2", "note": "No temperature can be given in rev-vdW-DF2, r²SCAN+rVV10, optB88-vdW and RPBE. The precursor's carbon has no sink in the model's main runs, so any that stays shuts the face, and limits the growth by assumption. A lack of deposition by the precursor alone, or a window's upper end, is therefore no sign that it's stable. In the other limit, if its carbon can also become graphite with no barrier, which may be too easy, the precursor alone first goes on depositing at 575 °C in rev-vdW-DF2. Only bare C atoms and chains become graphite, so any other fragments can jam the face, and delay that by over 100 K. Near or below the simulated amounts of N*, DFT's layers rebuild the face or react, so their saturation is unsure, and a real face may go on reacting."}, {"member": "Sc(MeCp)3", "note": "No temperature can be given in rev-vdW-DF2, r²SCAN+rVV10 and RPBE. With shared crowding, 673 K. Any metal from the precursor by itself grows at this compound face's rates, though it would soon cover the face, so such growth may be false. As the precursor lands, a ligand already lets go of much of its hold on the metal, so its binding includes that, and its first barriers aren't those of the whole molecule. Whether a search finds such a form is partly chance, and can make similar precursors' binding differ by over 2 eV. The precursor's carbon has no sink in the model's main runs, so any that stays shuts the face, and limits the growth by assumption. A lack of deposition by the precursor alone, or a window's upper end, is therefore no sign that it's stable. In the other limit, if its carbon can also become graphite with no barrier, which may be too easy, the precursor alone first goes on depositing at 375 °C in rev-vdW-DF2. Only bare C atoms and chains become graphite, so any other fragments can jam the face, and delay that by over 100 K.", "optB88-vdW": 698.0}, {"member": "Sc(N(CH3)2)3", "note": "No temperature can be given in rev-vdW-DF2, r²SCAN+rVV10 and optB88-vdW. With shared crowding, 823 K. Any metal from the precursor by itself grows at this compound face's rates, though it would soon cover the face, so such growth may be false. The precursor's carbon has no sink in the model's main runs, so any that stays shuts the face, and limits the growth by assumption. A lack of deposition by the precursor alone, or a window's upper end, is therefore no sign that it's stable. In the other limit, if its carbon can also become graphite with no barrier, which may be too easy, the precursor alone first goes on depositing at 550 °C in rev-vdW-DF2. Only bare C atoms and chains become graphite, so any other fragments can jam the face, and delay that by over 100 K. Near or below the simulated amounts of N*, DFT's layers rebuild the face or react, so their saturation is unsure, and a real face may go on reacting.", "RPBE": 473.0}, {"member": "Sc(acac)3", "note": "No temperature can be given in rev-vdW-DF2, r²SCAN+rVV10, optB88-vdW and RPBE. The precursor's carbon has no sink in the model's main runs, so any that stays shuts the face, and limits the growth by assumption. A lack of deposition by the precursor alone, or a window's upper end, is therefore no sign that it's stable. In the other limit, if its carbon can also become graphite with no barrier, which may be too easy, the precursor alone still stops up to 650 °C in rev-vdW-DF2. Other residues, or fragments that don't reach bare C, can still shut the face, so that is no sign of stability either."}, {"member": "ScBr3", "note": "None up to 923 K in rev-vdW-DF2, r²SCAN+rVV10, optB88-vdW and RPBE. In rev-vdW-DF2 ScBr3's dose is over 10,000 times its vapour pressure at 50 to 325 °C, so it would probably just condense there. The model doesn't let it, so any growth there may be false."}, {"member": "ScCl3", "note": "None up to 923 K in rev-vdW-DF2, r²SCAN+rVV10, optB88-vdW and RPBE. In rev-vdW-DF2 ScCl3's dose is over 10,000 times its vapour pressure at 50 to 350 °C, so it would probably just condense there. The model doesn't let it, so any growth there may be false."}, {"member": "ScCp2Cl", "note": "No temperature can be given in rev-vdW-DF2, r²SCAN+rVV10, optB88-vdW and RPBE. The precursor's carbon has no sink in the model's main runs, so any that stays shuts the face, and limits the growth by assumption. A lack of deposition by the precursor alone, or a window's upper end, is therefore no sign that it's stable. In the other limit, if its carbon can also become graphite with no barrier, which may be too easy, the precursor alone first goes on depositing at 350 °C in rev-vdW-DF2. Only bare C atoms and chains become graphite, so any other fragments can jam the face, and delay that by over 100 K."}, {"member": "ScCp3", "note": "No temperature can be given in rev-vdW-DF2, r²SCAN+rVV10, optB88-vdW and RPBE. As the precursor lands, a ligand already lets go of much of its hold on the metal, so its binding includes that, and its first barriers aren't those of the whole molecule. Whether a search finds such a form is partly chance, and can make similar precursors' binding differ by over 2 eV. The precursor's carbon has no sink in the model's main runs, so any that stays shuts the face, and limits the growth by assumption. A lack of deposition by the precursor alone, or a window's upper end, is therefore no sign that it's stable. In the other limit, if its carbon can also become graphite with no barrier, which may be too easy, the precursor alone first goes on depositing at 350 °C in rev-vdW-DF2. Only bare C atoms and chains become graphite, so any other fragments can jam the face, and delay that by over 100 K."}, {"member": "ScI3", "note": "None up to 923 K in rev-vdW-DF2, r²SCAN+rVV10, optB88-vdW and RPBE. In rev-vdW-DF2 ScI3's dose is over 10,000 times its vapour pressure at 50 to 325 °C, so it would probably just condense there. The model doesn't let it, so any growth there may be false."}]}, {"quantity": "the lowest temperature at which one dose of the precursor by itself leaves a C atom a nm² in broken ligands, in K", "methods_and_checks": ["Our own mean-field simulations of thermal ALD on one face of the film, every 25 °C from 50 to 650 °C, with rate constants from plane-wave DFT: rev-vdW-DF2's structures and vibrations, and each functional's single points. Doses are 10 Pa of the precursor for 2 s and 100 Pa of each co-reactant for 10 s. optB88-vdW is close kin to rev-vdW-DF2, and RPBE has no dispersion, which can give a molecule a false barrier to landing. The model has only the film's own surface and buries free carbon only where a quantity says so, so it can miss the decomposition that ends a real window. It assumes that by-products never return, so that an uphill cycle can run, that a dose of Si or B limits itself, and that just one layer of a compound film can react in a cycle, and mixes freely. It also assumes that H and a co-reactant's own species don't crowd the precursor's, though in DFT's layers they do. Many windows rest on that, so a note gives rev-vdW-DF2's value with shared crowding where it differs. Each cycle has its own list of steps, whose choice can change a carbon-bearing precursor's growth hundreds of times, and decide whether there is any. A full layer can jam, since a step's products need their whole size in it, which can give a false lack of growth. Growth can be very sensitive to those sizes: making one residue 7% smaller cut one cycle's a hundredfold, and giving fragments that differ only in H their own sizes, in place of one, moved some onsets by over 200 K, in several functionals alike. Growth counts as the film's where it's near its composition, the precursor doesn't go on depositing with its residues, and no one foreign solid stays favoured, with over one atom a nm² of its foreign elements on the face, through all the doses (in unlimited growth, the precursor's) of the last cycle, or of most of the last ones where they swing. One usually is after some dose, so a real film may be impure. Growth doesn't count as self-limited where a longer dose of the precursor, or of a co-reactant with Al or Zn, was found to raise the deposit steeply, to several layers. All four functionals put every checked deposition from a halide, a carbonyl or RuO4 too far uphill, by about half of its enthalpy's mean size, so a lack of growth, or etching, may be false even where they agree. This model missed our pass mark against published processes (70% of each outcome right, and temperatures within 50 K, better than guessing their median and 75% in order). So did an earlier version, whose cases guided its changes. It ran at its own doses, on flat faces, and is fitted to no case, but wasn't built blind to any. Growth counted, self-limited or not, at any temperature that the paper tried, unless one foreign solid stayed favoured. The figures are rev-vdW-DF2's. Its new cases are too few for a pass. Of 6 processes that grew the metal, it grew it in 3, but all of those are just old cases with one more dose. In 6 that grew an oxide or a nitride, it grew no metal, but nothing else either. For 7 precursors, its temperatures of decomposition were a mean 219 K from the published ones (42% of the absolute temperature; +162 K with its sign), or 120 K (23%; +40 K) if their carbon can become graphite, against 85 K for guessing their median. Many of the published ones are only upper bounds, and one is disputed. On the old cases, which are no test of the changes, it grew the metal in 19 of the 24 that did (RPBE in 4, and rev-vdW-DF2 in 2 if every adsorbate crowds every other), and wrongly in 3 of the 11 that didn't. It was off by 78 K (16%; +58 K) in 18 lowest reported temperatures of growth, against 47 K for guessing, and by 267 K (50%; +255 K) in 8 of decomposition, or 126 K (24%; +37 K) with graphite, against 86 K. Temperatures outside 50 to 650 °C count as those ends, and without graphite 9 of the 15 precursors didn't decompose below 650 °C. Most of the processes that grew the metal burn the ligands of Ru, Rh or Ir, and none confirms the model's growth from a chloride, or of a silicide or an aluminide. The model also missed our pass mark on published processes for Co, Cu, Ni, Pt, W and four nitrides, with no silicide or aluminide among them. They were listed beforehand, but the model was then changed after runs on closely related cycles, and a few weren't calculated. In rev-vdW-DF2 it grew the metal in 13 of 15 that did (7 if every adsorbate crowds every other, and 4 in RPBE), though two of those were only a Cu precursor's own decomposition. The count stayed at 13 until more of nitrogen's steps were added, which made it 14, but that came after these results had been seen, so the gain is no test. It grew the metal in just 2 of 12 more that had been set aside as poorer tests. It grew a conducting nitride in 2 of 10 that did, and only from 450 °C. Of 28 that gave an oxide, another nitride or nothing, it wrongly grew the conductor in 11 (4 with that crowding), and nothing in 14. With O₂ or O₃ as the only co-reactant, all 12 processes of Co, Cu, Ni and W really gave oxides, but it gave the metal in 7. It was off by a mean 122 K (23% of the absolute temperature; +89 K with its sign) in 11 lowest reported temperatures of growth, most of all on the nitrides, against 79 K for guessing their median. In 11 temperatures of decomposition, many only bounds and none on Cu or Ni, it was off by 264 K (51%; +264 K), or 135 K (26%; +84 K) with graphite, against 66 K. Those figures count as 650 °C the 2 that didn't grow below that, and the 7 that didn't decompose (1 with graphite)."], "members": [{"member": "Sc(Me-amd)3", "note": "None up to 923 K in RPBE. Perhaps lower in rev-vdW-DF2, r²SCAN+rVV10 and optB88-vdW. As the precursor lands, a ligand already lets go of much of its hold on the metal, so its binding includes that, and its first barriers aren't those of the whole molecule. Whether a search finds such a form is partly chance, and can make similar precursors' binding differ by over 2 eV. The precursor's carbon has no sink in the model's main runs, so any that stays shuts the face, and limits the growth by assumption. A lack of deposition by the precursor alone, or a window's upper end, is therefore no sign that it's stable. In the other limit, if its carbon can also become graphite with no barrier, which may be too easy, the precursor alone first goes on depositing at 625 °C in rev-vdW-DF2. Only bare C atoms and chains become graphite, so any other fragments can jam the face, and delay that by over 100 K. Near or below the simulated amounts of N*, DFT's layers rebuild the face or react, so their saturation is unsure, and a real face may go on reacting.", "rev-vdW-DF2": 323.0, "r²SCAN+rVV10": 323.0, "optB88-vdW": 323.0}, {"member": "Sc(Me-amd)Cp2", "note": "None up to 923 K in RPBE. Perhaps lower in rev-vdW-DF2, r²SCAN+rVV10 and optB88-vdW. The precursor's carbon has no sink in the model's main runs, so any that stays shuts the face, and limits the growth by assumption. A lack of deposition by the precursor alone, or a window's upper end, is therefore no sign that it's stable. In the other limit, if its carbon can also become graphite with no barrier, which may be too easy, the precursor alone first goes on depositing at 575 °C in rev-vdW-DF2. Only bare C atoms and chains become graphite, so any other fragments can jam the face, and delay that by over 100 K. Near or below the simulated amounts of N*, DFT's layers rebuild the face or react, so their saturation is unsure, and a real face may go on reacting.", "rev-vdW-DF2": 323.0, "r²SCAN+rVV10": 323.0, "optB88-vdW": 323.0}, {"member": "Sc(MeCp)3", "note": "None up to 923 K in RPBE. Any metal from the precursor by itself grows at this compound face's rates, though it would soon cover the face, so such growth may be false. As the precursor lands, a ligand already lets go of much of its hold on the metal, so its binding includes that, and its first barriers aren't those of the whole molecule. Whether a search finds such a form is partly chance, and can make similar precursors' binding differ by over 2 eV. The precursor's carbon has no sink in the model's main runs, so any that stays shuts the face, and limits the growth by assumption. A lack of deposition by the precursor alone, or a window's upper end, is therefore no sign that it's stable. In the other limit, if its carbon can also become graphite with no barrier, which may be too easy, the precursor alone first goes on depositing at 375 °C in rev-vdW-DF2. Only bare C atoms and chains become graphite, so any other fragments can jam the face, and delay that by over 100 K.", "rev-vdW-DF2": 373.0, "r²SCAN+rVV10": 373.0, "optB88-vdW": 373.0}, {"member": "Sc(N(CH3)2)3", "note": "None up to 923 K in RPBE. Perhaps lower in rev-vdW-DF2, r²SCAN+rVV10 and optB88-vdW. Any metal from the precursor by itself grows at this compound face's rates, though it would soon cover the face, so such growth may be false. The precursor's carbon has no sink in the model's main runs, so any that stays shuts the face, and limits the growth by assumption. A lack of deposition by the precursor alone, or a window's upper end, is therefore no sign that it's stable. In the other limit, if its carbon can also become graphite with no barrier, which may be too easy, the precursor alone first goes on depositing at 550 °C in rev-vdW-DF2. Only bare C atoms and chains become graphite, so any other fragments can jam the face, and delay that by over 100 K. Near or below the simulated amounts of N*, DFT's layers rebuild the face or react, so their saturation is unsure, and a real face may go on reacting.", "rev-vdW-DF2": 323.0, "r²SCAN+rVV10": 323.0, "optB88-vdW": 323.0}, {"member": "Sc(acac)3", "note": "None up to 923 K in RPBE. Perhaps lower in rev-vdW-DF2, r²SCAN+rVV10 and optB88-vdW. The precursor's carbon has no sink in the model's main runs, so any that stays shuts the face, and limits the growth by assumption. A lack of deposition by the precursor alone, or a window's upper end, is therefore no sign that it's stable. In the other limit, if its carbon can also become graphite with no barrier, which may be too easy, the precursor alone still stops up to 650 °C in rev-vdW-DF2. Other residues, or fragments that don't reach bare C, can still shut the face, so that is no sign of stability either.", "rev-vdW-DF2": 323.0, "r²SCAN+rVV10": 323.0, "optB88-vdW": 323.0}, {"member": "ScCp2Cl", "note": "None up to 923 K in RPBE. Perhaps lower in rev-vdW-DF2 and r²SCAN+rVV10. The precursor's carbon has no sink in the model's main runs, so any that stays shuts the face, and limits the growth by assumption. A lack of deposition by the precursor alone, or a window's upper end, is therefore no sign that it's stable. In the other limit, if its carbon can also become graphite with no barrier, which may be too easy, the precursor alone first goes on depositing at 350 °C in rev-vdW-DF2. Only bare C atoms and chains become graphite, so any other fragments can jam the face, and delay that by over 100 K.", "rev-vdW-DF2": 323.0, "r²SCAN+rVV10": 323.0, "optB88-vdW": 348.0}, {"member": "ScCp3", "note": "None up to 923 K in RPBE. Perhaps lower in rev-vdW-DF2, r²SCAN+rVV10 and optB88-vdW. As the precursor lands, a ligand already lets go of much of its hold on the metal, so its binding includes that, and its first barriers aren't those of the whole molecule. Whether a search finds such a form is partly chance, and can make similar precursors' binding differ by over 2 eV. The precursor's carbon has no sink in the model's main runs, so any that stays shuts the face, and limits the growth by assumption. A lack of deposition by the precursor alone, or a window's upper end, is therefore no sign that it's stable. In the other limit, if its carbon can also become graphite with no barrier, which may be too easy, the precursor alone first goes on depositing at 350 °C in rev-vdW-DF2. Only bare C atoms and chains become graphite, so any other fragments can jam the face, and delay that by over 100 K.", "rev-vdW-DF2": 323.0, "r²SCAN+rVV10": 323.0, "optB88-vdW": 323.0}], "agreement": {"margin": 25.0, "all methods": {"on_each_member's_sign": {"agree": 7, "disagree": 0}, "on_each_pair's_order": {"agree": 5, "disagree": 0, "too_close_to_tell": 16}}, "r²SCAN+rVV10 against rev-vdW-DF2": {"on_each_member's_sign": {"agree": 7, "disagree": 0}, "on_each_pair's_order": {"agree": 6, "disagree": 0, "too_close_to_tell": 15}, "mean_difference": 0.0, "mean_absolute_difference_as_percent_of_the_mean_size": 0.0, "mean_absolute_difference_in_changes_between_members_as_percent_of_their_mean_size": null}, "optB88-vdW against rev-vdW-DF2": {"on_each_member's_sign": {"agree": 7, "disagree": 0}, "on_each_pair's_order": {"agree": 5, "disagree": 0, "too_close_to_tell": 16}, "mean_difference": 3.57, "mean_absolute_difference_as_percent_of_the_mean_size": 1.1, "mean_absolute_difference_in_changes_between_members_as_percent_of_their_mean_size": null}}}, {"quantity": "the lowest temperature at which the precursor by itself goes on depositing if its carbon can also become graphite with no barrier, in K", "methods_and_checks": ["Our own mean-field simulations of thermal ALD on one face of the film, every 25 °C from 50 to 650 °C, with rate constants from plane-wave DFT: rev-vdW-DF2's structures and vibrations, and each functional's single points. Doses are 10 Pa of the precursor for 2 s and 100 Pa of each co-reactant for 10 s. optB88-vdW is close kin to rev-vdW-DF2, and RPBE has no dispersion, which can give a molecule a false barrier to landing. The model has only the film's own surface and buries free carbon only where a quantity says so, so it can miss the decomposition that ends a real window. It assumes that by-products never return, so that an uphill cycle can run, that a dose of Si or B limits itself, and that just one layer of a compound film can react in a cycle, and mixes freely. It also assumes that H and a co-reactant's own species don't crowd the precursor's, though in DFT's layers they do. Many windows rest on that, so a note gives rev-vdW-DF2's value with shared crowding where it differs. Each cycle has its own list of steps, whose choice can change a carbon-bearing precursor's growth hundreds of times, and decide whether there is any. A full layer can jam, since a step's products need their whole size in it, which can give a false lack of growth. Growth can be very sensitive to those sizes: making one residue 7% smaller cut one cycle's a hundredfold, and giving fragments that differ only in H their own sizes, in place of one, moved some onsets by over 200 K, in several functionals alike. Growth counts as the film's where it's near its composition, the precursor doesn't go on depositing with its residues, and no one foreign solid stays favoured, with over one atom a nm² of its foreign elements on the face, through all the doses (in unlimited growth, the precursor's) of the last cycle, or of most of the last ones where they swing. One usually is after some dose, so a real film may be impure. Growth doesn't count as self-limited where a longer dose of the precursor, or of a co-reactant with Al or Zn, was found to raise the deposit steeply, to several layers. All four functionals put every checked deposition from a halide, a carbonyl or RuO4 too far uphill, by about half of its enthalpy's mean size, so a lack of growth, or etching, may be false even where they agree. This model missed our pass mark against published processes (70% of each outcome right, and temperatures within 50 K, better than guessing their median and 75% in order). So did an earlier version, whose cases guided its changes. It ran at its own doses, on flat faces, and is fitted to no case, but wasn't built blind to any. Growth counted, self-limited or not, at any temperature that the paper tried, unless one foreign solid stayed favoured. The figures are rev-vdW-DF2's. Its new cases are too few for a pass. Of 6 processes that grew the metal, it grew it in 3, but all of those are just old cases with one more dose. In 6 that grew an oxide or a nitride, it grew no metal, but nothing else either. For 7 precursors, its temperatures of decomposition were a mean 219 K from the published ones (42% of the absolute temperature; +162 K with its sign), or 120 K (23%; +40 K) if their carbon can become graphite, against 85 K for guessing their median. Many of the published ones are only upper bounds, and one is disputed. On the old cases, which are no test of the changes, it grew the metal in 19 of the 24 that did (RPBE in 4, and rev-vdW-DF2 in 2 if every adsorbate crowds every other), and wrongly in 3 of the 11 that didn't. It was off by 78 K (16%; +58 K) in 18 lowest reported temperatures of growth, against 47 K for guessing, and by 267 K (50%; +255 K) in 8 of decomposition, or 126 K (24%; +37 K) with graphite, against 86 K. Temperatures outside 50 to 650 °C count as those ends, and without graphite 9 of the 15 precursors didn't decompose below 650 °C. Most of the processes that grew the metal burn the ligands of Ru, Rh or Ir, and none confirms the model's growth from a chloride, or of a silicide or an aluminide. The model also missed our pass mark on published processes for Co, Cu, Ni, Pt, W and four nitrides, with no silicide or aluminide among them. They were listed beforehand, but the model was then changed after runs on closely related cycles, and a few weren't calculated. In rev-vdW-DF2 it grew the metal in 13 of 15 that did (7 if every adsorbate crowds every other, and 4 in RPBE), though two of those were only a Cu precursor's own decomposition. The count stayed at 13 until more of nitrogen's steps were added, which made it 14, but that came after these results had been seen, so the gain is no test. It grew the metal in just 2 of 12 more that had been set aside as poorer tests. It grew a conducting nitride in 2 of 10 that did, and only from 450 °C. Of 28 that gave an oxide, another nitride or nothing, it wrongly grew the conductor in 11 (4 with that crowding), and nothing in 14. With O₂ or O₃ as the only co-reactant, all 12 processes of Co, Cu, Ni and W really gave oxides, but it gave the metal in 7. It was off by a mean 122 K (23% of the absolute temperature; +89 K with its sign) in 11 lowest reported temperatures of growth, most of all on the nitrides, against 79 K for guessing their median. In 11 temperatures of decomposition, many only bounds and none on Cu or Ni, it was off by 264 K (51%; +264 K), or 135 K (26%; +84 K) with graphite, against 66 K. Those figures count as 650 °C the 2 that didn't grow below that, and the 7 that didn't decompose (1 with graphite)."], "members": [{"member": "Sc(Me-amd)3", "note": "No temperature can be given in r²SCAN+rVV10, optB88-vdW and RPBE. With shared crowding, 923 K. As the precursor lands, a ligand already lets go of much of its hold on the metal, so its binding includes that, and its first barriers aren't those of the whole molecule. Whether a search finds such a form is partly chance, and can make similar precursors' binding differ by over 2 eV. The precursor's carbon has no sink in the model's main runs, so any that stays shuts the face, and limits the growth by assumption. A lack of deposition by the precursor alone, or a window's upper end, is therefore no sign that it's stable. In the other limit, if its carbon can also become graphite with no barrier, which may be too easy, the precursor alone first goes on depositing at 625 °C in rev-vdW-DF2. Only bare C atoms and chains become graphite, so any other fragments can jam the face, and delay that by over 100 K. Near or below the simulated amounts of N*, DFT's layers rebuild the face or react, so their saturation is unsure, and a real face may go on reacting.", "rev-vdW-DF2": 898.0}, {"member": "Sc(Me-amd)Cp2", "note": "No temperature can be given in r²SCAN+rVV10 and RPBE. The precursor's carbon has no sink in the model's main runs, so any that stays shuts the face, and limits the growth by assumption. A lack of deposition by the precursor alone, or a window's upper end, is therefore no sign that it's stable. In the other limit, if its carbon can also become graphite with no barrier, which may be too easy, the precursor alone first goes on depositing at 575 °C in rev-vdW-DF2. Only bare C atoms and chains become graphite, so any other fragments can jam the face, and delay that by over 100 K. Near or below the simulated amounts of N*, DFT's layers rebuild the face or react, so their saturation is unsure, and a real face may go on reacting.", "rev-vdW-DF2": 848.0, "optB88-vdW": 923.0}, {"member": "Sc(MeCp)3", "note": "No temperature can be given in RPBE. Any metal from the precursor by itself grows at this compound face's rates, though it would soon cover the face, so such growth may be false. As the precursor lands, a ligand already lets go of much of its hold on the metal, so its binding includes that, and its first barriers aren't those of the whole molecule. Whether a search finds such a form is partly chance, and can make similar precursors' binding differ by over 2 eV. The precursor's carbon has no sink in the model's main runs, so any that stays shuts the face, and limits the growth by assumption. A lack of deposition by the precursor alone, or a window's upper end, is therefore no sign that it's stable. In the other limit, if its carbon can also become graphite with no barrier, which may be too easy, the precursor alone first goes on depositing at 375 °C in rev-vdW-DF2. Only bare C atoms and chains become graphite, so any other fragments can jam the face, and delay that by over 100 K.", "rev-vdW-DF2": 648.0, "r²SCAN+rVV10": 773.0, "optB88-vdW": 648.0}, {"member": "Sc(N(CH3)2)3", "note": "With shared crowding, 773 K. Any metal from the precursor by itself grows at this compound face's rates, though it would soon cover the face, so such growth may be false. The precursor's carbon has no sink in the model's main runs, so any that stays shuts the face, and limits the growth by assumption. A lack of deposition by the precursor alone, or a window's upper end, is therefore no sign that it's stable. In the other limit, if its carbon can also become graphite with no barrier, which may be too easy, the precursor alone first goes on depositing at 550 °C in rev-vdW-DF2. Only bare C atoms and chains become graphite, so any other fragments can jam the face, and delay that by over 100 K. Near or below the simulated amounts of N*, DFT's layers rebuild the face or react, so their saturation is unsure, and a real face may go on reacting.", "rev-vdW-DF2": 823.0, "r²SCAN+rVV10": 923.0, "optB88-vdW": 873.0, "RPBE": 448.0}, {"member": "Sc(acac)3", "note": "No temperature can be given in rev-vdW-DF2, r²SCAN+rVV10, optB88-vdW and RPBE. The precursor's carbon has no sink in the model's main runs, so any that stays shuts the face, and limits the growth by assumption. A lack of deposition by the precursor alone, or a window's upper end, is therefore no sign that it's stable. In the other limit, if its carbon can also become graphite with no barrier, which may be too easy, the precursor alone still stops up to 650 °C in rev-vdW-DF2. Other residues, or fragments that don't reach bare C, can still shut the face, so that is no sign of stability either."}, {"member": "ScCp2Cl", "note": "No temperature can be given in RPBE. With shared crowding, 648 K. The precursor's carbon has no sink in the model's main runs, so any that stays shuts the face, and limits the growth by assumption. A lack of deposition by the precursor alone, or a window's upper end, is therefore no sign that it's stable. In the other limit, if its carbon can also become graphite with no barrier, which may be too easy, the precursor alone first goes on depositing at 350 °C in rev-vdW-DF2. Only bare C atoms and chains become graphite, so any other fragments can jam the face, and delay that by over 100 K.", "rev-vdW-DF2": 623.0, "r²SCAN+rVV10": 698.0, "optB88-vdW": 623.0}, {"member": "ScCp3", "note": "No temperature can be given in RPBE. With shared crowding, 648 K. As the precursor lands, a ligand already lets go of much of its hold on the metal, so its binding includes that, and its first barriers aren't those of the whole molecule. Whether a search finds such a form is partly chance, and can make similar precursors' binding differ by over 2 eV. The precursor's carbon has no sink in the model's main runs, so any that stays shuts the face, and limits the growth by assumption. A lack of deposition by the precursor alone, or a window's upper end, is therefore no sign that it's stable. In the other limit, if its carbon can also become graphite with no barrier, which may be too easy, the precursor alone first goes on depositing at 350 °C in rev-vdW-DF2. Only bare C atoms and chains become graphite, so any other fragments can jam the face, and delay that by over 100 K.", "rev-vdW-DF2": 623.0, "r²SCAN+rVV10": 698.0, "optB88-vdW": 598.0}], "agreement": {"margin": 25.0, "all methods but RPBE": {"on_each_member's_sign": {"agree": 5, "disagree": 0}, "on_each_pair's_order": {"agree": 6, "disagree": 0, "too_close_to_tell": 4}}, "all methods": {"on_each_member's_sign": {"agree": 5, "disagree": 0}, "on_each_pair's_order": {"agree": 6, "disagree": 0, "too_close_to_tell": 4}}, "optB88-vdW against rev-vdW-DF2": {"on_each_member's_sign": {"agree": 5, "disagree": 0}, "on_each_pair's_order": {"agree": 6, "disagree": 0, "too_close_to_tell": 4}, "mean_difference": 20.0, "mean_absolute_difference_as_percent_of_the_mean_size": 4.2, "mean_absolute_difference_in_changes_between_members_as_percent_of_their_mean_size": 38.5}, "r²SCAN+rVV10 against rev-vdW-DF2": {"on_each_member's_sign": {"agree": 4, "disagree": 0}, "on_each_pair's_order": {"agree": 3, "disagree": 0, "too_close_to_tell": 3}, "mean_difference": 93.8, "mean_absolute_difference_as_percent_of_the_mean_size": 13.8, "mean_absolute_difference_in_changes_between_members_as_percent_of_their_mean_size": 28.0}}}, {"quantity": "the width of the film's window of self-limited growth up to 400 °C, in K (25 for each temperature in it)", "methods_and_checks": ["Our own mean-field simulations of thermal ALD on one face of the film, every 25 °C from 50 to 650 °C, with rate constants from plane-wave DFT: rev-vdW-DF2's structures and vibrations, and each functional's single points. Doses are 10 Pa of the precursor for 2 s and 100 Pa of each co-reactant for 10 s. optB88-vdW is close kin to rev-vdW-DF2, and RPBE has no dispersion, which can give a molecule a false barrier to landing. The model has only the film's own surface and buries free carbon only where a quantity says so, so it can miss the decomposition that ends a real window. It assumes that by-products never return, so that an uphill cycle can run, that a dose of Si or B limits itself, and that just one layer of a compound film can react in a cycle, and mixes freely. It also assumes that H and a co-reactant's own species don't crowd the precursor's, though in DFT's layers they do. Many windows rest on that, so a note gives rev-vdW-DF2's value with shared crowding where it differs. Each cycle has its own list of steps, whose choice can change a carbon-bearing precursor's growth hundreds of times, and decide whether there is any. A full layer can jam, since a step's products need their whole size in it, which can give a false lack of growth. Growth can be very sensitive to those sizes: making one residue 7% smaller cut one cycle's a hundredfold, and giving fragments that differ only in H their own sizes, in place of one, moved some onsets by over 200 K, in several functionals alike. Growth counts as the film's where it's near its composition, the precursor doesn't go on depositing with its residues, and no one foreign solid stays favoured, with over one atom a nm² of its foreign elements on the face, through all the doses (in unlimited growth, the precursor's) of the last cycle, or of most of the last ones where they swing. One usually is after some dose, so a real film may be impure. Growth doesn't count as self-limited where a longer dose of the precursor, or of a co-reactant with Al or Zn, was found to raise the deposit steeply, to several layers. All four functionals put every checked deposition from a halide, a carbonyl or RuO4 too far uphill, by about half of its enthalpy's mean size, so a lack of growth, or etching, may be false even where they agree. This model missed our pass mark against published processes (70% of each outcome right, and temperatures within 50 K, better than guessing their median and 75% in order). So did an earlier version, whose cases guided its changes. It ran at its own doses, on flat faces, and is fitted to no case, but wasn't built blind to any. Growth counted, self-limited or not, at any temperature that the paper tried, unless one foreign solid stayed favoured. The figures are rev-vdW-DF2's. Its new cases are too few for a pass. Of 6 processes that grew the metal, it grew it in 3, but all of those are just old cases with one more dose. In 6 that grew an oxide or a nitride, it grew no metal, but nothing else either. For 7 precursors, its temperatures of decomposition were a mean 219 K from the published ones (42% of the absolute temperature; +162 K with its sign), or 120 K (23%; +40 K) if their carbon can become graphite, against 85 K for guessing their median. Many of the published ones are only upper bounds, and one is disputed. On the old cases, which are no test of the changes, it grew the metal in 19 of the 24 that did (RPBE in 4, and rev-vdW-DF2 in 2 if every adsorbate crowds every other), and wrongly in 3 of the 11 that didn't. It was off by 78 K (16%; +58 K) in 18 lowest reported temperatures of growth, against 47 K for guessing, and by 267 K (50%; +255 K) in 8 of decomposition, or 126 K (24%; +37 K) with graphite, against 86 K. Temperatures outside 50 to 650 °C count as those ends, and without graphite 9 of the 15 precursors didn't decompose below 650 °C. Most of the processes that grew the metal burn the ligands of Ru, Rh or Ir, and none confirms the model's growth from a chloride, or of a silicide or an aluminide. The model also missed our pass mark on published processes for Co, Cu, Ni, Pt, W and four nitrides, with no silicide or aluminide among them. They were listed beforehand, but the model was then changed after runs on closely related cycles, and a few weren't calculated. In rev-vdW-DF2 it grew the metal in 13 of 15 that did (7 if every adsorbate crowds every other, and 4 in RPBE), though two of those were only a Cu precursor's own decomposition. The count stayed at 13 until more of nitrogen's steps were added, which made it 14, but that came after these results had been seen, so the gain is no test. It grew the metal in just 2 of 12 more that had been set aside as poorer tests. It grew a conducting nitride in 2 of 10 that did, and only from 450 °C. Of 28 that gave an oxide, another nitride or nothing, it wrongly grew the conductor in 11 (4 with that crowding), and nothing in 14. With O₂ or O₃ as the only co-reactant, all 12 processes of Co, Cu, Ni and W really gave oxides, but it gave the metal in 7. It was off by a mean 122 K (23% of the absolute temperature; +89 K with its sign) in 11 lowest reported temperatures of growth, most of all on the nitrides, against 79 K for guessing their median. In 11 temperatures of decomposition, many only bounds and none on Cu or Ni, it was off by 264 K (51%; +264 K), or 135 K (26%; +84 K) with graphite, against 66 K. Those figures count as 650 °C the 2 that didn't grow below that, and the 7 that didn't decompose (1 with graphite)."], "members": [{"member": "Sc(Me-amd)3", "note": "As the precursor lands, a ligand already lets go of much of its hold on the metal, so its binding includes that, and its first barriers aren't those of the whole molecule. Whether a search finds such a form is partly chance, and can make similar precursors' binding differ by over 2 eV. The precursor's carbon has no sink in the model's main runs, so any that stays shuts the face, and limits the growth by assumption. A lack of deposition by the precursor alone, or a window's upper end, is therefore no sign that it's stable. In the other limit, if its carbon can also become graphite with no barrier, which may be too easy, the precursor alone first goes on depositing at 625 °C in rev-vdW-DF2. Only bare C atoms and chains become graphite, so any other fragments can jam the face, and delay that by over 100 K. Near or below the simulated amounts of N*, DFT's layers rebuild the face or react, so their saturation is unsure, and a real face may go on reacting.", "rev-vdW-DF2": 0.0, "r²SCAN+rVV10": 0.0, "optB88-vdW": 0.0, "RPBE": 0.0}, {"member": "Sc(Me-amd)Cp2", "note": "The precursor's carbon has no sink in the model's main runs, so any that stays shuts the face, and limits the growth by assumption. A lack of deposition by the precursor alone, or a window's upper end, is therefore no sign that it's stable. In the other limit, if its carbon can also become graphite with no barrier, which may be too easy, the precursor alone first goes on depositing at 575 °C in rev-vdW-DF2. Only bare C atoms and chains become graphite, so any other fragments can jam the face, and delay that by over 100 K. Near or below the simulated amounts of N*, DFT's layers rebuild the face or react, so their saturation is unsure, and a real face may go on reacting.", "rev-vdW-DF2": 0.0, "r²SCAN+rVV10": 0.0, "optB88-vdW": 0.0, "RPBE": 0.0}, {"member": "Sc(MeCp)3", "note": "Any metal from the precursor by itself grows at this compound face's rates, though it would soon cover the face, so such growth may be false. As the precursor lands, a ligand already lets go of much of its hold on the metal, so its binding includes that, and its first barriers aren't those of the whole molecule. Whether a search finds such a form is partly chance, and can make similar precursors' binding differ by over 2 eV. The precursor's carbon has no sink in the model's main runs, so any that stays shuts the face, and limits the growth by assumption. A lack of deposition by the precursor alone, or a window's upper end, is therefore no sign that it's stable. In the other limit, if its carbon can also become graphite with no barrier, which may be too easy, the precursor alone first goes on depositing at 375 °C in rev-vdW-DF2. Only bare C atoms and chains become graphite, so any other fragments can jam the face, and delay that by over 100 K.", "rev-vdW-DF2": 0.0, "r²SCAN+rVV10": 0.0, "optB88-vdW": 0.0, "RPBE": 0.0}, {"member": "Sc(N(CH3)2)3", "note": "Any metal from the precursor by itself grows at this compound face's rates, though it would soon cover the face, so such growth may be false. The precursor's carbon has no sink in the model's main runs, so any that stays shuts the face, and limits the growth by assumption. A lack of deposition by the precursor alone, or a window's upper end, is therefore no sign that it's stable. In the other limit, if its carbon can also become graphite with no barrier, which may be too easy, the precursor alone first goes on depositing at 550 °C in rev-vdW-DF2. Only bare C atoms and chains become graphite, so any other fragments can jam the face, and delay that by over 100 K. Near or below the simulated amounts of N*, DFT's layers rebuild the face or react, so their saturation is unsure, and a real face may go on reacting.", "rev-vdW-DF2": 0.0, "r²SCAN+rVV10": 0.0, "optB88-vdW": 0.0, "RPBE": 0.0}, {"member": "Sc(acac)3", "note": "The precursor's carbon has no sink in the model's main runs, so any that stays shuts the face, and limits the growth by assumption. A lack of deposition by the precursor alone, or a window's upper end, is therefore no sign that it's stable. In the other limit, if its carbon can also become graphite with no barrier, which may be too easy, the precursor alone still stops up to 650 °C in rev-vdW-DF2. Other residues, or fragments that don't reach bare C, can still shut the face, so that is no sign of stability either.", "rev-vdW-DF2": 0.0, "r²SCAN+rVV10": 0.0, "optB88-vdW": 0.0, "RPBE": 0.0}, {"member": "ScBr3", "note": "In rev-vdW-DF2 ScBr3's dose is over 10,000 times its vapour pressure at 50 to 325 °C, so it would probably just condense there. The model doesn't let it, so any growth there may be false.", "rev-vdW-DF2": 0.0, "r²SCAN+rVV10": 0.0, "optB88-vdW": 0.0, "RPBE": 0.0}, {"member": "ScCl3", "note": "In rev-vdW-DF2 ScCl3's dose is over 10,000 times its vapour pressure at 50 to 350 °C, so it would probably just condense there. The model doesn't let it, so any growth there may be false.", "rev-vdW-DF2": 0.0, "r²SCAN+rVV10": 0.0, "optB88-vdW": 0.0, "RPBE": 0.0}, {"member": "ScCp2Cl", "note": "The precursor's carbon has no sink in the model's main runs, so any that stays shuts the face, and limits the growth by assumption. A lack of deposition by the precursor alone, or a window's upper end, is therefore no sign that it's stable. In the other limit, if its carbon can also become graphite with no barrier, which may be too easy, the precursor alone first goes on depositing at 350 °C in rev-vdW-DF2. Only bare C atoms and chains become graphite, so any other fragments can jam the face, and delay that by over 100 K. ", "rev-vdW-DF2": 0.0, "r²SCAN+rVV10": 0.0, "optB88-vdW": 0.0, "RPBE": 0.0}, {"member": "ScCp3", "note": "As the precursor lands, a ligand already lets go of much of its hold on the metal, so its binding includes that, and its first barriers aren't those of the whole molecule. Whether a search finds such a form is partly chance, and can make similar precursors' binding differ by over 2 eV. The precursor's carbon has no sink in the model's main runs, so any that stays shuts the face, and limits the growth by assumption. A lack of deposition by the precursor alone, or a window's upper end, is therefore no sign that it's stable. In the other limit, if its carbon can also become graphite with no barrier, which may be too easy, the precursor alone first goes on depositing at 350 °C in rev-vdW-DF2. Only bare C atoms and chains become graphite, so any other fragments can jam the face, and delay that by over 100 K.", "rev-vdW-DF2": 0.0, "r²SCAN+rVV10": 0.0, "optB88-vdW": 0.0, "RPBE": 0.0}, {"member": "ScI3", "note": "In rev-vdW-DF2 ScI3's dose is over 10,000 times its vapour pressure at 50 to 325 °C, so it would probably just condense there. The model doesn't let it, so any growth there may be false.", "rev-vdW-DF2": 0.0, "r²SCAN+rVV10": 0.0, "optB88-vdW": 0.0, "RPBE": 0.0}], "agreement": {"margin": 25.0, "all methods but RPBE": {"on_each_member's_sign": {"agree": 0, "disagree": 0, "too_close_to_tell": 10}, "on_each_pair's_order": {"agree": 0, "disagree": 0, "too_close_to_tell": 45}}, "all methods": {"on_each_member's_sign": {"agree": 0, "disagree": 0, "too_close_to_tell": 10}, "on_each_pair's_order": {"agree": 0, "disagree": 0, "too_close_to_tell": 45}}, "r²SCAN+rVV10 against rev-vdW-DF2": {"on_each_member's_sign": {"agree": 0, "disagree": 0, "too_close_to_tell": 10}, "on_each_pair's_order": {"agree": 0, "disagree": 0, "too_close_to_tell": 45}, "mean_difference": 0.0, "mean_absolute_difference_as_percent_of_the_mean_size": null, "mean_absolute_difference_in_changes_between_members_as_percent_of_their_mean_size": null}, "optB88-vdW against rev-vdW-DF2": {"on_each_member's_sign": {"agree": 0, "disagree": 0, "too_close_to_tell": 10}, "on_each_pair's_order": {"agree": 0, "disagree": 0, "too_close_to_tell": 45}, "mean_difference": 0.0, "mean_absolute_difference_as_percent_of_the_mean_size": null, "mean_absolute_difference_in_changes_between_members_as_percent_of_their_mean_size": null}, "RPBE against rev-vdW-DF2": {"on_each_member's_sign": {"agree": 0, "disagree": 0, "too_close_to_tell": 10}, "on_each_pair's_order": {"agree": 0, "disagree": 0, "too_close_to_tell": 45}, "mean_difference": 0.0, "mean_absolute_difference_as_percent_of_the_mean_size": null, "mean_absolute_difference_in_changes_between_members_as_percent_of_their_mean_size": null}}}]}